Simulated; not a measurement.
{"material": "P4/mmm TlAlF₄(001) on P6₃mc AlN(11-20)", "family": "junctions of semiconductors and insulators", "design": {"substrate": "AlN", "film": "TlAlF4", "fit": 1}, "method": "One abrupt interface between two stoichiometric slabs in vacuum, at 0 K, with the film strained to the substrate. Indices are on the axes of each space group's standard setting. Each crystal was relaxed beforehand in r²SCAN+rVV10 in VASP. The learned potential PET-MAD ranked its faces and endings, and with D3 chose the arrangement, and but for magnetic metals and some other magnets set the film's thinning and inner displacements and each slab's far face, which DFT holds as they are. r²SCAN+rVV10 in our DFT code (PAW, 480 eV, dipole correction) relaxed up to 6 Å on each side of the interface, and the same atoms of each slab alone, for up to three pairs of endings. The values are those of the pair with the highest work of separation less the cost of its two cuts, which is the potential's less what the bare slabs gain in DFT. Band edges are those of the unstrained bulk crystals in HSE06, plus any spin–orbit shift from r²SCAN in VASP, lined up by the atoms' potentials in each slab's middle, and followed to the interface along any field there.", "check_against_measurements": {"summary": "The valence offsets were compared with published measurements on 103 pairs, whatever face was measured, and the conduction offsets on 40, many of them derived from measured gaps. They were 0.91 and 0.93 eV off (root mean square). Half of the valence offsets were within 0.38 eV, but 19 missed by over 1 eV, and the worst by 3.9 eV. Sorted afterwards, those with a face that is said to be made neutral by a partly filled plane, or with a warning of a field, did no better than predicting no change, and those with a gap of over 6 eV were about 1.2 eV off. The work and the dipole are unchecked. About a fifth of the library was added after this comparison: most of its magnets, ordered alloys and semimetals, every crystal of over 24 atoms, and those with Pr, Nd or a noble gas.", "properties": {"valence offset": {"bar": "missed, with a mean error in a change of 0.92 eV, against a bar of 0.35 and 1.76 for predicting no change", "least_change_taken_as_resolved": "0.95 eV"}, "conduction offset": {"bar": "missed, with a mean error in a change of 0.70 eV, against a bar of 0.35 and 1.42 for predicting no change", "least_change_taken_as_resolved": "0.95 eV"}}}, "warnings": ["Nothing tests how far the two crystals would react in time, or whether this interface could be grown. Other faces, endings or oxygen contents can give very different values."], "caution": "Some of these results are doubtful; see the notes after them.", "substrate": {"formula": "AlN", "space_group": "P6_3mc", "lattice_lengths_A": [3.102, 3.102, 4.972], "face": "(11-20)", "cells_in_the_ending": 1, "outer_planes_before_relaxing": "Al₂N₂, Al₂N₂ at 1.6 Å", "on_the_relaxed_bare_face": "each element's outermost atom lies at a depth of 0.0 Å for N and 0.2 Å for Al", "hse06_gap_eV": 5.64, "r2scan_rvv10_gap_without_spin_orbit_coupling_eV": 4.88, "spin_orbit_coupling_included": false, "bare_ionisation_energy_eV": 6.84, "bare_electron_affinity_eV": 1.2}, "film": {"formula": "TlAlF4", "space_group": "P4/mmm", "lattice_lengths_A": [3.623, 3.623, 6.263], "face": "(001)", "cells_in_the_ending": 2, "outer_planes_before_relaxing": "Tl, F₂ at 1.4 Å", "on_the_relaxed_bare_face": "each element's outermost atom lies at a depth of 0.0 Å for Tl, 0.8 Å for F and 2.6 Å for Al", "note": "The lattice lengths are the unstrained crystal's, and the bare levels the strained film's.", "hse06_gap_eV": 5.26, "r2scan_rvv10_gap_without_spin_orbit_coupling_eV": 4.67, "spin_orbit_coupling_included": true, "bare_ionisation_energy_eV": 6.79, "bare_electron_affinity_eV": 1.52}, "fit": "2 cells of TlAlF₄(001) on 1 of AlN(11-20), with [1-10] along [0001], in 26.7 Å² and 84 atoms; the film is strained by +4.9% and −3.0% in the plane and −0.2% along its normal", "values": {"valence_offset_eV": -0.44, "conduction_offset_eV": -0.82, "work_of_separation_J_per_m2": 0.42, "shortest_distance_across_A": 2.56, "interface_dipole_eV": -0.5, "alignment": "staggered (type II), with the lower conduction edge in TlAlF₄ and the higher valence edge in AlN"}, "standard_errors": {}, "definitions": {"valence_offset_eV": "The film's valence edge less the substrate's.", "conduction_offset_eV": "The film's conduction edge less the substrate's.", "work_of_separation_J_per_m2": "The energy to part the interface into two relaxed slabs, with the film still strained.", "shortest_distance_across_A": "The shortest distance between an atom of the substrate and one of the film.", "interface_dipole_eV": "How far joining raises the film's levels against the substrate's, from where a common vacuum level puts them."}, "search": ["the learned potential PET-MAD, with D3's dispersion, relaxed 32 placings, and has a work of separation of 0.45 J/m² for this one", "AlN ends, before relaxing and in one cell of its face, in Al₂N₂, Al₂N₂ at 1.6 Å", "TlAlF₄(001) is made neutral by a partly filled outer plane, and ends, before relaxing and in 2 cells of its face, in Tl, F₂ at 1.4 Å"], "other_endings": [], "bonding": "shortest distance across 2.56 Å (Tl–N, the film's atom first); contacts within 1.17 times their covalent radii and 0.7 Å of both atoms' shortest: Tl–Al 3.7 per nm² at 2.91 Å", "structure": {"cell_A": [[4.972, 0.0, 0.0], [0.0, 5.372, 0.0], [0.0, 0.0, 50.4]], "symbols": "Al Al N N Al Al N N Al Al N N Al Al N N Al Al N N Al Al N N Al Al N N Al Al N N Al Al N N Al Al N N Al Al N N Al Al N N Tl F F Al F F Al F F F F Tl Tl F F Al F F Al F F F F Tl Tl F F Al F F Al F F F F Tl", "substrate_atoms": 48, "positions_from_the_learned_potential_A": [[4.87, 0.73, 7.08], [2.38, 4.64, 7.07], [3.11, 0.9, 6.91], [0.62, 4.48, 6.91], [0.0, 3.57, 8.39], [2.49, 1.8, 8.39], [3.08, 3.58, 8.43], [0.59, 1.79, 8.43], [4.96, 0.89, 10.0], [2.48, 4.48, 10.0], [3.06, 0.91, 9.98], [0.58, 4.47, 9.98], [4.96, 3.58, 11.54], [2.48, 1.79, 11.54], [3.07, 3.58, 11.53], [0.58, 1.79, 11.53], [4.96, 0.9, 13.08], [2.48, 4.48, 13.08], [3.07, 0.9, 13.08], [0.58, 4.48, 13.08], [4.96, 3.58, 14.63], [2.48, 1.79, 14.63], [3.07, 3.58, 14.63], [0.58, 1.79, 14.63], [4.96, 0.9, 16.18], [2.48, 4.48, 16.18], [3.07, 0.9, 16.18], [0.58, 4.48, 16.18], [4.96, 3.58, 17.74], [2.48, 1.79, 17.74], [3.07, 3.58, 17.74], [0.58, 1.79, 17.74], [4.96, 0.9, 19.28], [2.48, 4.48, 19.27], [3.07, 0.9, 19.29], [0.58, 4.48, 19.28], [4.96, 3.58, 20.81], [2.48, 1.79, 20.83], [3.06, 3.59, 20.83], [0.58, 1.78, 20.84], [4.97, 0.89, 22.43], [2.48, 4.49, 22.38], [3.07, 0.9, 22.41], [0.59, 4.48, 22.39], [4.87, 3.42, 23.73], [2.38, 1.93, 23.82], [3.1, 3.59, 23.88], [0.6, 1.79, 23.92], [0.1, 2.5, 43.49], [0.09, 5.13, 42.62], [2.59, 2.53, 42.6], [0.11, 5.17, 40.87], [3.65, 4.01, 40.8], [1.15, 3.62, 40.83], [2.59, 2.49, 40.84], [1.54, 0.97, 40.87], [4.04, 1.35, 40.88], [0.12, 5.2, 39.1], [2.59, 2.45, 39.08], [0.11, 2.48, 37.72], [2.6, 5.16, 37.72], [0.11, 5.16, 36.36], [2.6, 2.48, 36.36], [0.11, 5.16, 34.6], [3.84, 3.82, 34.6], [1.36, 3.82, 34.6], [2.6, 2.48, 34.6], [1.35, 1.14, 34.6], [3.84, 1.14, 34.6], [0.11, 5.16, 32.83], [2.6, 2.47, 32.83], [0.11, 2.48, 31.47], [2.6, 5.16, 31.47], [0.06, 0.02, 30.09], [2.65, 2.24, 30.08], [0.09, 5.15, 28.35], [3.67, 3.96, 28.51], [1.2, 3.69, 28.61], [2.57, 2.47, 28.34], [1.46, 0.99, 28.2], [3.94, 1.24, 28.1], [0.13, 4.83, 26.6], [2.5, 2.77, 26.61], [2.65, 5.17, 25.82]], "relaxed_positions_A": [[4.87, 0.73, 7.08], [2.38, 4.64, 7.07], [3.11, 0.9, 6.91], [0.62, 4.48, 6.91], [0.0, 3.57, 8.39], [2.49, 1.8, 8.39], [3.08, 3.58, 8.43], [0.59, 1.79, 8.43], [4.96, 0.89, 10.0], [2.48, 4.48, 10.0], [3.06, 0.91, 9.98], [0.58, 4.47, 9.98], [4.96, 3.58, 11.54], [2.48, 1.79, 11.54], [3.07, 3.58, 11.53], [0.58, 1.79, 11.53], [4.96, 0.9, 13.08], [2.48, 4.48, 13.08], [3.07, 0.9, 13.08], [0.58, 4.48, 13.08], [4.96, 3.58, 14.63], [2.48, 1.79, 14.63], [3.07, 3.58, 14.63], [0.58, 1.79, 14.63], [4.96, 0.9, 16.18], [2.48, 4.48, 16.18], [3.07, 0.9, 16.18], [0.58, 4.48, 16.18], [4.96, 3.58, 17.74], [2.48, 1.79, 17.74], [3.07, 3.58, 17.74], [0.58, 1.79, 17.74], [4.96, 0.9, 19.29], [2.48, 4.48, 19.28], [3.06, 0.9, 19.29], [0.58, 4.48, 19.29], [4.96, 3.57, 20.82], [2.47, 1.79, 20.84], [3.06, 3.58, 20.83], [0.57, 1.78, 20.84], [4.97, 0.88, 22.43], [2.48, 4.48, 22.4], [3.07, 0.89, 22.41], [0.59, 4.47, 22.4], [4.88, 3.41, 23.75], [2.39, 1.9, 23.85], [3.1, 3.57, 23.89], [0.61, 1.79, 23.92], [0.11, 2.52, 43.52], [0.1, 5.15, 42.64], [2.6, 2.55, 42.62], [0.12, 5.19, 40.89], [3.66, 4.02, 40.82], [1.16, 3.64, 40.85], [2.6, 2.5, 40.86], [1.55, 0.98, 40.89], [4.05, 1.36, 40.9], [0.13, 5.22, 39.12], [2.6, 2.47, 39.1], [0.12, 2.49, 37.75], [2.61, 5.18, 37.75], [0.12, 5.18, 36.39], [2.61, 2.49, 36.39], [0.12, 5.18, 34.62], [3.85, 3.84, 34.62], [1.37, 3.84, 34.62], [2.61, 2.49, 34.62], [1.36, 1.15, 34.62], [3.85, 1.15, 34.62], [0.12, 5.18, 32.85], [2.61, 2.49, 32.85], [0.12, 2.49, 31.49], [2.61, 5.18, 31.49], [0.07, 0.07, 30.13], [2.67, 2.25, 30.12], [0.1, 5.17, 28.39], [3.68, 3.99, 28.56], [1.2, 3.71, 28.68], [2.58, 2.49, 28.38], [1.47, 1.01, 28.23], [3.94, 1.26, 28.14], [0.14, 4.84, 26.65], [2.49, 2.82, 26.67], [2.67, 5.17, 25.84]], "largest_force_eV_per_A": 0.048}, "notes_on_the_results": {"warnings": ["TlAlF₄'s bare levels, and so the dipole, are those of its partly filled plane, and may be far from a real surface's. So may the line-up, where the crystals hardly bond."]}, "run_times": ["structure search with the learned potential PET-MAD and D3 (84 atoms): 254 s on 16 vCPUs (AMD EPYC).", "r²SCAN+rVV10 potentials and edges of a bulk crystal in our DFT code, 2 runs (4 to 6 atoms): 4 s each on 16 vCPUs (AMD EPYC).", "HSE06 band edges of a bulk crystal in our DFT code, 2 runs (4 to 6 atoms): 8 s each on 16 vCPUs (Intel Xeon).", "r²SCAN+rVV10 relaxation of a slab in our DFT code, 3 runs (36 to 84 atoms): 28 to 240 s each on 16 vCPUs (AMD EPYC, Intel Xeon).", "r²SCAN+rVV10 single point of a slab in our DFT code, 3 runs (36 to 84 atoms): 15 to 48 s each on 16 vCPUs (AMD EPYC, Intel Xeon)."]}